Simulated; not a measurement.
{"formula": "CaAcAl3O7", "space_group": "P2_1", "property": "orbital make-up of the electronic states", "method": {"name": "r²SCAN, with Löwdin's projections of the states", "program": "our DFT code", "known_error": "In our tests on 61 crystals, our DFT code and VASP agreed within 0.05 eV on a centre and 1 point on a share nine times in ten, but another choice of orbitals often changes a share by 10 to 60% of itself, and typically moves a centre by 0.1 eV, or by 0.3 for an early metal's d and 0.7 for a metal's p."}, "notes": ["Our DFT code projects the states on free atoms' orbitals, made orthogonal by Löwdin's method, and our own script averages over energy, so counts and shares are approximate.", "A shell's centre is the mean energy of the middle 80% of its filled states, over all its element's atoms, and its marks are the means around their 10% and 90% points. Its count includes its share of the bonds, so a formally empty shell has one too.", "What a shell has below the lowest energy that is counted, as in the 2s bands of N, O and F, is left out, so its count can be short.", "Energies are from the valence-band top, and states are counted down to −12 eV. A shell may have gaps between its marks, so its centre is a mean and needn't be a level. Weight in a distant band can pull a mark far out, and the centre too.", "The shares of the highest filled and the lowest empty state are means over any states that are degenerate with them. Those within 0.3 eV can differ, since a flatter band nearby can outweigh that state.", "The empty d shell of Ca is projected on for the shares, and not for the counts.", "The d shells of Ca and Ac are wide enough to take in part of the neighbours' states, so their weight in the filled states can be too high.", "The f shell of Ac is empty in the free atom, so its count is mixed in from other states, and its weight in the filled states depends much on the projection.", "The values leave out spin–orbit coupling.", "The remaining notes are on the crystal's structure and ground state.", "The gap in r²SCAN is typically 20 to 30% too narrow, by our tests."], "caution": "Some of these results are doubtful; see the notes after them.", "values": {"filled_shells": {"Al 3p": {"electrons_per_atom": 0.7, "centre_eV": -2.92, "lower_mark_eV": -4.4, "upper_mark_eV": -1.4}, "Ac 6d": {"electrons_per_atom": 1.1, "centre_eV": -2.24, "lower_mark_eV": -4.2, "upper_mark_eV": -0.8}, "Ac 5f": {"electrons_per_atom": 0.4, "centre_eV": -1.84, "lower_mark_eV": -4.3, "upper_mark_eV": -0.4}, "O 2p": {"electrons_per_atom": 5.2, "centre_eV": -1.86, "lower_mark_eV": -4.1, "upper_mark_eV": -0.4}}, "shares_within_0.3_eV_of_the_valence_band_top_percent": {"O 2p": 91, "Al 3p": 1, "Ac 5f": 1, "Ca 3d": 1, "Ac 6d": 1, "the rest": 4}, "shares_within_0.3_eV_of_the_conduction_band_bottom_percent": {"Ac 6d": 13, "O 2p": 7, "Al 3p": 2, "Ca 3d": 2, "Ac 5f": 1, "the rest": 75}, "shares_of_the_highest_filled_state_percent": {"O 2p": 93, "Ac 5f": 1, "Al 3p": 1, "Ac 6d": 1, "the rest": 4}, "shares_of_the_lowest_empty_state_percent": {"Ac 6d": 11, "O 2p": 5, "Ca 3d": 2, "Al 3p": 1, "Ac 5f": 1, "the rest": 81}}, "structure": {"cell": {"a": 5.225, "b": 7.884, "c": 7.857, "beta": 90.77}, "sites": [["Ca", "2a", 0.0192, 0, 0.4167], ["Al", "2a", 0.4602, 0.4755, 0.8783], ["Al", "2a", 0.4641, 0.1889, 0.5935], ["Al", "2a", 0.4984, 0.8309, 0.7563], ["Ac", "2a", 0.0028, 0.6675, 0.0987], ["O", "2a", 0.2039, 0.6846, 0.3966], ["O", "2a", 0.2085, 0.9653, 0.1136], ["O", "2a", 0.3068, 0.6719, 0.846], ["O", "2a", 0.3119, 0.408, 0.0711], ["O", "2a", 0.3157, 0.2289, 0.3964], ["O", "2a", 0.316, -0.0001, 0.6694], ["O", "2a", 0.3232, 0.3435, 0.7248]], "relaxed_in": "r²SCAN", "starting_structure": "a guess, made by putting other elements into another crystal's structure, and relaxing or resizing it with learned potentials"}, "ground_state": {"method": "r²SCAN", "program": "our DFT code", "energy_above_hull_meV_per_atom": 3, "magnetic_order": "none"}, "notes_on_the_results": {"notes": ["The rest of the states lies in shells that aren't named, such as most elements' outer s, or in no orbital, as between the atoms. At the conduction-band bottom it is so large that the named shells are a poor description. Most metals' empty p shells aren't projected on, so their neighbours' counts and shares take in part of that weight."]}, "run_times": {"this_property": ["Our DFT code, r²SCAN single point with density of states, 2 runs (24 atoms, 80 k-points, 539-point k-mesh for the density of states): 61 to 74 s each on 16 vCPUs (AMD EPYC).", "Of these, the runs added for the analysis of the shells (methods run: r²SCAN) used 16 vCPU-minutes.", "Of these, the runs added for the analysis of the band edges (methods run: r²SCAN) used 20 vCPU-minutes.", "A calculation may also rest on runs that weren't added for it."]}}